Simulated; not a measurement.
{"reaction": "WOCl4 + N2H4 → W(NH2NH)(OH)Cl4", "what": "Addition in the gas: the H–NH2NH bond of N2H4 adds across W=O, with NH2NH going to W.", "about": "One reaction of two uncharged molecules in the gas. The first is a precursor for atomic layer or chemical vapour deposition, a fragment of one or the product of its earlier exchanges, and the other a co-reactant, etchant, by-product or radical that it may meet. Such reactions run where doses overlap, and are only analogues of those on a surface. The reaction was listed by rule, so the same pair may react faster in another way, and its molecules may never have been made. Each is taken as a monomer, though some, such as BH3 and many of Al's, dimerise. Formulas show which atoms are joined, and no multiple bonds.", "method": {"program": "PySCF 2.15.1, in Gaussian basis sets with density fitting. Elements beyond Kr have scalar-relativistic core potentials, and lighter ones no relativity.", "search": "The learned potential OrbMol-v2 searched each molecule's shapes, conformers and spins. It sought the path from random guesses with the bonds half made, and by drawing the free molecules together, and followed each saddle down on both sides. Isomers of one complex are taken to interconvert freely.", "structures": "The lowest few forms of each molecule and the lowest path's saddles were relaxed in ωB97X-D3(BJ), in def2-TZVP with def2-SVP on C and H. So were that path's intermediates, and the reactants' complex and the deepest one where the potential binds them by over 34 kJ/mol, in one whole spin. That functional also gave the harmonic vibrations (by finite differences), the dipoles, the Mayer bond orders and the Hirshfeld charges, whose free atoms are spherical, spin-restricted Hartree–Fock ones.", "energies": "Single points on those structures in def2-TZVPD, with no counterpoise correction. ωB97M-V is the main method, and each molecule has the spin that is lowest in it. Open shells are unrestricted, and so is a singlet saddle, pair's complex or molecule with a partly filled d shell, where ωB97X-D3(BJ) finds that lower. Those states were tested for stability only in that functional, from which the others start. The d⁰ molecules of Cr, Ru and Os were tested too, unless a doubt says otherwise, but are taken as open shells only where all four functionals prefer that by 8 kJ/mol or more, since exact exchange favours it. Other singlet molecules are restricted and untested. r²SCAN has no exact exchange, and usually puts barriers too low. Spin–orbit coupling is left out, but for the levels of free O, OH and halogen atoms, which are from separate first-order PBE0 runs in our DFT code.", "CCSD(T)": "On restricted Hartree–Fock orbitals with a frozen core, in def2-TZVPP, plus MP2's change on going to def2-QZVPP. It isn't extrapolated to a complete basis. Transition metals' outer s and p shells, and the d shells of Ga to Br and In to I, are correlated in these valence bases with no counterpoise correction, which overbinds their saddles and complexes (by up to 26 kJ/mol, or 39%, in a few tests in MP2).", "thermal_terms": "Ideal gases at 1 bar, of rigid rotors with unscaled harmonic vibrations, each in one conformer. The entropy of modes under about 100 cm⁻¹ is damped by Grimme's formula. All the methods share these terms.", "rates": "Transition-state theory from the free reactants over each saddle, with Eckart's tunnelling. That is in series with their meeting, as hard spheres 5 Å across, and with the products' parting, by detailed balance with such a meeting (or for a single product, with its falling apart at kT/h). They're forward rates, in the limit of high pressure, with any complex in a steady state. An error of 10 kJ/mol changes one eightfold at 300 °C. The shared entropies' error can be tenfold too, and isn't in the spread."}, "known_errors": ["Against measurements on small molecules, ωB97M-V missed three of our five marks. Its reaction enthalpies are off by 7 kJ/mol on average (8%) in 27 cases with no transition metal, which passed, and by 20 (24%) in 14 with one, which missed. Its 16 rates of abstraction are off threefold on average, which passed. Its 12 other rates are off twentyfold, and their changes between like cases by 106%, which missed. The worst are its only two of transition metals: Ti(NMe2)4 with NH3 is ten million times too slow, for no known reason, and Fe(CO)4 with H2, which changes spin, 20,000 times too fast. Its 20 activation energies are off by 7 kJ/mol (42%), which missed. In that order CCSD(T), which lacks that Ti case, is off by 6%, 16%, elevenfold, eightfold and 21%. Four more cases have no calculated rate. Nearly all the rates are of silanes and germanes, and none is of Mo, W, Ru, Rh or Ir, nor of an exchange between centres, a silylation, an addition to an oxo or a transfer of O.", "In 47 random cases with a rate, most of them small, a separate search from other random starts gave one over ten times higher in 1 (2%), by 300,000 times, and over ten times lower in 2.", "DFT refines only the potential's lowest saddle for a stage, unless that fails. "], "molecules": {"WOCl4": {"spin": "singlet", "charges_e": ["W +0.69"], "dipole_D": 0.46, "symmetry_number": 4}, "N2H4": {"spin": "singlet", "reacting_bonds": ["H–N 1.02 Å, order 0.99"], "dipole_D": 2.04, "symmetry_number": 2}, "W(NH2NH)(OH)Cl4": {"spin": "singlet", "reacting_bonds": ["W–N 2.01 Å, order 0.97; summed over that group's 2 donor atoms, 1.57", "H–O 0.97 Å, order 0.92"], "charges_e": ["W +0.59"], "dipole_D": 4.19, "symmetry_number": 1}}, "the_parted_bond_in_the_product": "H–N 4.15 Å, order 0.00", "reaction_enthalpy_at_298_K_kJ_mol": {"ωB97M-V": -35.3, "PW6B95-D3(BJ)": -37.2, "PBE0-D3(BJ)": -38.4, "r²SCAN-D4": -42.4, "CCSD(T)": -28.7, "range": "13.7 kJ/mol, 38% of their mean size", "signs": "agree"}, "of_which_zero_point_kJ_mol": 6.8, "reaction_entropy_at_298_K_J_mol_K": -172.9, "ωB97M-V_reaction_free_energy_at_1_bar_kJ_mol": {"100 °C": 29.2, "200 °C": 46.1, "300 °C": 62.8, "400 °C": 79.1}, "paths": [{"whole_spin": "singlet", "tries": 208, "path": "The lowest found. A lower one may exist.", "stages": [{"saddle_between": "the reactants' complex and the product, by descents in DFT", "imaginary_mode_cm-1": "1656i", "enthalpy_over_the_free_reactants_at_298_K_kJ_mol": {"ωB97M-V": 38.5, "PW6B95-D3(BJ)": 36.0, "PBE0-D3(BJ)": 30.4, "r²SCAN-D4": 25.3, "CCSD(T)": 35.6, "range": "13.2 kJ/mol, 40% of their mean size", "signs": "agree"}, "of_which_zero_point_kJ_mol": -1.8, "entropy_at_298_K_J_mol_K": -184.3, "parting": ["H–N 1.32 Å, order 0.38"], "forming": ["W–N 2.16 Å, order 0.69; summed over that group's 2 donor atoms, 1.29", "H–O 1.20 Å, order 0.51"], "charge_on_the_first_reactants_atoms_e": -0.42, "structure_Å": "W 0.00 0.00 0.00; Cl 2.05 -1.09 0.45; Cl -1.65 1.30 -1.05; Cl 1.39 1.51 -0.98; Cl -0.30 -1.69 -1.61; O -0.16 0.64 1.66; N -1.79 -1.04 0.68; H -2.45 -0.54 1.26; H -2.21 -1.63 -0.03; N -0.68 -1.55 1.34; H -0.48 -2.53 1.15; H -0.33 -0.49 2.04"}], "lowest_complexes_found": [{"what": "the reactants' complex", "enthalpy_over_the_free_reactants_at_298_K_kJ_mol": {"signs": "agree"}, "entropy_at_298_K_J_mol_K": -155.1, "parting": ["H–N 1.02 Å, order 0.97"], "forming": ["W–N 2.26 Å, order 0.52; summed over that group's 2 donor atoms, 0.56", "H–O 2.45 Å, order 0.00"], "charge_on_the_first_reactants_atoms_e": -0.28}]}], "rates": {"°C": [100, 200, 300, 400], "log10_rate_constant_cm3_per_molecule_and_s": {"ωB97M-V": [-20.5, -19.6, -18.8, -18.2], "PW6B95-D3(BJ)": [-20.2, -19.3, -18.6, -18.0], "PBE0-D3(BJ)": [-19.5, -18.7, -18.1, -17.6], "r²SCAN-D4": [-18.8, -18.1, -17.6, -17.2], "CCSD(T)": [-20.2, -19.2, -18.5, -18.0], "range": [1.7, 1.5, 1.2, 1.0]}, "ωB97M-V_log10_chance_per_collision": [-11.2, -10.2, -9.5, -9.0], "ωB97M-V_limited_at_300_°C_by": "a saddle", "ωB97M-V_tunnelling_factor_at_the_highest_saddle": [7.6, 3.3, 2.2, 1.8]}, "doubts": ["A single product has to lose its energy in collisions, so at a reactor's low pressure the rate can be far lower, or the product may fall apart in another way."], "run_times": ["search over shapes, conformers and spins, with the learned potential OrbMol-v2, 3 runs (6 to 12 atoms): 16 to 61 s each on 4 vCPUs (AMD EPYC).", "ωB97X-D3(BJ) relaxations and vibrations, and single points in four functionals, in PySCF (6 atoms): 356 s on 8 vCPUs (AMD EPYC).", "ωB97X-D3(BJ) relaxations and vibrations, and single points in four functionals, in PySCF (6 atoms): 35 s on 4 vCPUs (AMD EPYC).", "ωB97X-D3(BJ) relaxations and vibrations, and single points in four functionals, in PySCF (12 atoms): 1,285 s on 16 vCPUs (AMD EPYC).", "search for a reaction's path, with the learned potential OrbMol-v2, 2 runs (12 atoms): 193 to 417 s each on 16 vCPUs (AMD EPYC, Intel Xeon).", "ωB97X-D3(BJ) saddle search and vibrations, and single points in four functionals, in PySCF (12 atoms): 1,377 s on 16 vCPUs (AMD EPYC).", "ωB97X-D3(BJ) relaxation of a complex, its vibrations, and single points in four functionals, in PySCF (12 atoms): 911 s on 16 vCPUs (AMD EPYC).", "CCSD(T) in a triple-zeta basis, and MP2 in that and a quadruple-zeta one, in PySCF, 2 runs (12 atoms): 2,289 to 3,227 s each on 32 vCPUs (AMD EPYC).", "CCSD(T) in a triple-zeta basis, and MP2 in that and a quadruple-zeta one, in PySCF (6 atoms): 892 s on 8 vCPUs (AMD EPYC).", "CCSD(T) in a triple-zeta basis, and MP2 in that and a quadruple-zeta one, in PySCF (6 atoms): 22 s on 4 vCPUs (AMD EPYC)."]}